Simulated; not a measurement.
{"series": "Diffusion of Mg along the Σ5 (210)[001] symmetric tilt boundary of metals", "what_changes": "the host", "about": "These values are gathered from the members' own records, and the series may have further members that aren't given here. A pair of members is compared in the methods that have both. The methods disagree on it if two put it in opposite orders, each by more than any stated margin, and it's otherwise too close to tell if one is within that margin. Signs are counted likewise. A percentage is null where the mean size is within the margin. Agreement between methods doesn't show that they're right.", "quantities": [{"quantity": "activation energy in the easiest direction, in eV", "methods_and_checks": ["r²SCAN forms and saddles in the DFT code, from a learned potential's search, with the other methods as single points on those structures, scaled to their own lattices. They're at 0 K, with one defect in a small periodic cell. Each activation energy counts from the lowest state in its own cell, so a boundary that binds the mover can have a higher one than the crystal and still carry more. H, B, C, N and O were made to travel only as interstitials. This sort missed its lab check, of activation energies in metals. Differences between guests in one metal were off by 0.41 eV, or 148% of their measured size. Differences between metals' self-diffusion were off by 0.50 eV, or 54% of their measured size. Most guests' measurements are of the triple product, which includes segregation, and were compared with the route's top over the guest in the perfect crystal. The median of three of our higher-energy boundaries stood for a polycrystal. Each was taken in its easiest direction, though a real polycrystal needs the harder ones too."], "members": [{"member": "Al (fcc)", "r²SCAN": 1.16, "PBEsol": 1.02, "RPBE": 0.96}, {"member": "Cu (fcc)", "r²SCAN": 1.33, "PBEsol": 1.39, "RPBE": 1.13}, {"member": "Mo (bcc)", "note": "For Mg in place of Mo, with one Mo vacancy, at the boundary: in this narrow cell it can travel through its periodic image, by a closed row of displaced atoms or by leaving a part of itself behind, which is no lone defect's route. Such forms, and the hops whose proposed paths do so, were set aside. For Mg as an interstitial, or on a site beside an interstitial Mo atom, at the boundary: in this narrow cell it can travel through its periodic image, by a closed row of displaced atoms or by leaving a part of itself behind, which is no lone defect's route. Such forms, and the hops whose proposed paths do so, were set aside. ", "r²SCAN": 2.98, "PBEsol": 2.97, "RPBE": 2.87}, {"member": "Rh (fcc)", "r²SCAN": 2.28, "PBEsol": 2.43, "RPBE": 2.11}, {"member": "W (bcc)", "note": "For Mg in place of W, with one W vacancy, at the boundary: its highest hop along [001] moves 4 atoms at once, by 8.8 Å in all, in a cell only 7.1 Å wide, so its barrier may depend on that width.", "r²SCAN": 3.29, "PBEsol": 3.22, "RPBE": 3.09}, {"member": "Ir (fcc)", "r²SCAN": 2.97, "PBEsol": 3.2, "RPBE": 2.81}], "agreement": {"margin": 0.05, "all methods": {"on_each_member's_sign": {"agree": 6, "disagree": 0}, "on_each_pair's_order": {"agree": 13, "disagree": 1, "too_close_to_tell": 1}}, "PBEsol against r²SCAN": {"on_each_member's_sign": {"agree": 6, "disagree": 0}, "on_each_pair's_order": {"agree": 13, "disagree": 0, "too_close_to_tell": 2}, "mean_difference": 0.0367, "mean_absolute_difference_as_percent_of_the_mean_size": 4.7, "mean_absolute_difference_in_changes_between_members_as_percent_of_their_mean_size": 15.8}, "RPBE against r²SCAN": {"on_each_member's_sign": {"agree": 6, "disagree": 0}, "on_each_pair's_order": {"agree": 14, "disagree": 0, "too_close_to_tell": 1}, "mean_difference": -0.173, "mean_absolute_difference_as_percent_of_the_mean_size": 7.4, "mean_absolute_difference_in_changes_between_members_as_percent_of_their_mean_size": 3.7}}}, {"quantity": "segregation energy of the lowest state, in eV (negative where it's bound)", "methods_and_checks": ["r²SCAN forms and saddles in the DFT code, from a learned potential's search, with the other methods as single points on those structures, scaled to their own lattices. They're at 0 K, with one defect in a small periodic cell. Each activation energy counts from the lowest state in its own cell, so a boundary that binds the mover can have a higher one than the crystal and still carry more. H, B, C, N and O were made to travel only as interstitials. This sort missed its lab check, of activation energies in metals. Differences between guests in one metal were off by 0.41 eV, or 148% of their measured size. Differences between metals' self-diffusion were off by 0.50 eV, or 54% of their measured size. Most guests' measurements are of the triple product, which includes segregation, and were compared with the route's top over the guest in the perfect crystal. The median of three of our higher-energy boundaries stood for a polycrystal. Each was taken in its easiest direction, though a real polycrystal needs the harder ones too."], "members": [{"member": "Al (fcc)", "r²SCAN": -0.42, "PBEsol": -0.34, "RPBE": -0.35}, {"member": "Cu (fcc)", "r²SCAN": -0.7, "PBEsol": -0.76, "RPBE": -0.6}, {"member": "Mo (bcc)", "note": "For Mg in place of Mo, with one Mo vacancy, at the boundary: in this narrow cell it can travel through its periodic image, by a closed row of displaced atoms or by leaving a part of itself behind, which is no lone defect's route. Such forms, and the hops whose proposed paths do so, were set aside. For Mg as an interstitial, or on a site beside an interstitial Mo atom, at the boundary: in this narrow cell it can travel through its periodic image, by a closed row of displaced atoms or by leaving a part of itself behind, which is no lone defect's route. Such forms, and the hops whose proposed paths do so, were set aside. ", "r²SCAN": -0.64, "PBEsol": -0.53, "RPBE": -0.59}, {"member": "Rh (fcc)", "r²SCAN": -0.43, "PBEsol": -0.53, "RPBE": -0.46}, {"member": "W (bcc)", "note": "For Mg in place of W, with one W vacancy, at the boundary: its highest hop along [001] moves 4 atoms at once, by 8.8 Å in all, in a cell only 7.1 Å wide, so its barrier may depend on that width.", "r²SCAN": -0.9, "PBEsol": -0.73, "RPBE": -0.8}, {"member": "Ir (fcc)", "r²SCAN": -0.52, "PBEsol": -0.6, "RPBE": -0.59}], "agreement": {"margin": 0.05, "all methods": {"on_each_member's_sign": {"agree": 6, "disagree": 0}, "on_each_pair's_order": {"agree": 9, "disagree": 1, "too_close_to_tell": 5}}, "PBEsol against r²SCAN": {"on_each_member's_sign": {"agree": 6, "disagree": 0}, "on_each_pair's_order": {"agree": 11, "disagree": 1, "too_close_to_tell": 3}, "mean_difference": 0.02, "mean_absolute_difference_as_percent_of_the_mean_size": 16.6, "mean_absolute_difference_in_changes_between_members_as_percent_of_their_mean_size": 61.9}, "RPBE against r²SCAN": {"on_each_member's_sign": {"agree": 6, "disagree": 0}, "on_each_pair's_order": {"agree": 11, "disagree": 0, "too_close_to_tell": 4}, "mean_difference": 0.0367, "mean_absolute_difference_as_percent_of_the_mean_size": 11.6, "mean_absolute_difference_in_changes_between_members_as_percent_of_their_mean_size": 37.8}}}, {"quantity": "activation energy in the easiest direction less the perfect crystal's, in eV", "methods_and_checks": ["r²SCAN forms and saddles in the DFT code, from a learned potential's search, with the other methods as single points on those structures, scaled to their own lattices. They're at 0 K, with one defect in a small periodic cell. Each activation energy counts from the lowest state in its own cell, so a boundary that binds the mover can have a higher one than the crystal and still carry more. H, B, C, N and O were made to travel only as interstitials. This sort missed its lab check, of activation energies in metals. Differences between guests in one metal were off by 0.41 eV, or 148% of their measured size. Differences between metals' self-diffusion were off by 0.50 eV, or 54% of their measured size. Most guests' measurements are of the triple product, which includes segregation, and were compared with the route's top over the guest in the perfect crystal. The median of three of our higher-energy boundaries stood for a polycrystal. Each was taken in its easiest direction, though a real polycrystal needs the harder ones too."], "members": [{"member": "Al (fcc)", "r²SCAN": -0.28, "PBEsol": -0.31, "RPBE": -0.22}, {"member": "Cu (fcc)", "r²SCAN": -0.45, "PBEsol": -0.49, "RPBE": -0.41}, {"member": "Mo (bcc)", "note": "For Mg in place of Mo, with one Mo vacancy, at the boundary: in this narrow cell it can travel through its periodic image, by a closed row of displaced atoms or by leaving a part of itself behind, which is no lone defect's route. Such forms, and the hops whose proposed paths do so, were set aside. For Mg as an interstitial, or on a site beside an interstitial Mo atom, at the boundary: in this narrow cell it can travel through its periodic image, by a closed row of displaced atoms or by leaving a part of itself behind, which is no lone defect's route. Such forms, and the hops whose proposed paths do so, were set aside. ", "r²SCAN": -1.33, "PBEsol": -1.18, "RPBE": -0.99}, {"member": "Rh (fcc)", "r²SCAN": -1.31, "PBEsol": -1.49, "RPBE": -1.2}, {"member": "W (bcc)", "note": "For Mg in place of W, with one W vacancy, at the boundary: its highest hop along [001] moves 4 atoms at once, by 8.8 Å in all, in a cell only 7.1 Å wide, so its barrier may depend on that width.", "r²SCAN": -2.03, "PBEsol": -1.81, "RPBE": -1.65}, {"member": "Ir (fcc)", "r²SCAN": -1.29, "PBEsol": -1.39, "RPBE": -1.16}], "agreement": {"margin": 0.05, "all methods": {"on_each_member's_sign": {"agree": 6, "disagree": 0}, "on_each_pair's_order": {"agree": 12, "disagree": 0, "too_close_to_tell": 3}}, "PBEsol against r²SCAN": {"on_each_member's_sign": {"agree": 6, "disagree": 0}, "on_each_pair's_order": {"agree": 12, "disagree": 0, "too_close_to_tell": 3}, "mean_difference": 0.00333, "mean_absolute_difference_as_percent_of_the_mean_size": 10.8, "mean_absolute_difference_in_changes_between_members_as_percent_of_their_mean_size": 24.2}, "RPBE against r²SCAN": {"on_each_member's_sign": {"agree": 6, "disagree": 0}, "on_each_pair's_order": {"agree": 12, "disagree": 0, "too_close_to_tell": 3}, "mean_difference": 0.177, "mean_absolute_difference_as_percent_of_the_mean_size": 15.8, "mean_absolute_difference_in_changes_between_members_as_percent_of_their_mean_size": 22.4}}}, {"quantity": "activation energy of that mover's dilute flux in the easiest direction less the perfect crystal's, in eV (with the segregation energy counted)", "methods_and_checks": ["r²SCAN forms and saddles in the DFT code, from a learned potential's search, with the other methods as single points on those structures, scaled to their own lattices. They're at 0 K, with one defect in a small periodic cell. Each activation energy counts from the lowest state in its own cell, so a boundary that binds the mover can have a higher one than the crystal and still carry more. H, B, C, N and O were made to travel only as interstitials. This sort missed its lab check, of activation energies in metals. Differences between guests in one metal were off by 0.41 eV, or 148% of their measured size. Differences between metals' self-diffusion were off by 0.50 eV, or 54% of their measured size. Most guests' measurements are of the triple product, which includes segregation, and were compared with the route's top over the guest in the perfect crystal. The median of three of our higher-energy boundaries stood for a polycrystal. Each was taken in its easiest direction, though a real polycrystal needs the harder ones too."], "members": [{"member": "Al (fcc)", "r²SCAN": -0.7, "PBEsol": -0.65, "RPBE": -0.56}, {"member": "Cu (fcc)", "r²SCAN": -1.15, "PBEsol": -1.25, "RPBE": -1.01}, {"member": "Mo (bcc)", "note": "For Mg in place of Mo, with one Mo vacancy, at the boundary: in this narrow cell it can travel through its periodic image, by a closed row of displaced atoms or by leaving a part of itself behind, which is no lone defect's route. Such forms, and the hops whose proposed paths do so, were set aside. For Mg as an interstitial, or on a site beside an interstitial Mo atom, at the boundary: in this narrow cell it can travel through its periodic image, by a closed row of displaced atoms or by leaving a part of itself behind, which is no lone defect's route. Such forms, and the hops whose proposed paths do so, were set aside. ", "r²SCAN": -1.97, "PBEsol": -1.7, "RPBE": -1.58}, {"member": "Rh (fcc)", "r²SCAN": -1.74, "PBEsol": -2.01, "RPBE": -1.67}, {"member": "W (bcc)", "note": "For Mg in place of W, with one W vacancy, at the boundary: its highest hop along [001] moves 4 atoms at once, by 8.8 Å in all, in a cell only 7.1 Å wide, so its barrier may depend on that width.", "r²SCAN": -2.93, "PBEsol": -2.54, "RPBE": -2.45}, {"member": "Ir (fcc)", "r²SCAN": -1.81, "PBEsol": -1.98, "RPBE": -1.75}], "agreement": {"margin": 0.05, "all methods": {"on_each_member's_sign": {"agree": 6, "disagree": 0}, "on_each_pair's_order": {"agree": 12, "disagree": 2, "too_close_to_tell": 1}}, "PBEsol against r²SCAN": {"on_each_member's_sign": {"agree": 6, "disagree": 0}, "on_each_pair's_order": {"agree": 12, "disagree": 2, "too_close_to_tell": 1}, "mean_difference": 0.0283, "mean_absolute_difference_as_percent_of_the_mean_size": 12.1, "mean_absolute_difference_in_changes_between_members_as_percent_of_their_mean_size": 34.9}, "RPBE against r²SCAN": {"on_each_member's_sign": {"agree": 6, "disagree": 0}, "on_each_pair's_order": {"agree": 13, "disagree": 2}, "mean_difference": 0.213, "mean_absolute_difference_as_percent_of_the_mean_size": 12.4, "mean_absolute_difference_in_changes_between_members_as_percent_of_their_mean_size": 22.4}}}]}